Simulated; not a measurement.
{"material": "I4/mcm Ta₂B(001) on Pnnm OsP₂(101)", "family": "metals on semiconductors and insulators", "design": {"substrate": "OsP2", "film": "Ta2B", "fit": 1}, "method": "One abrupt interface between two stoichiometric slabs in vacuum, at 0 K, with the film strained to the substrate. Indices are on the axes of each space group's standard setting. Each crystal was relaxed beforehand in r²SCAN+rVV10 in VASP. The learned potential PET-MAD ranked its faces and endings, and with D3 chose the arrangement, and but for magnetic metals and some other magnets set the film's thinning and inner displacements and each slab's far face, which DFT holds as they are. r²SCAN+rVV10 in our DFT code (PAW, 480 eV, dipole correction) relaxed up to 6 Å on each side of the interface, and the same atoms of each slab alone, for up to three pairs of endings. The values are those of the pair with the highest work of separation less the cost of its two cuts, which is the potential's less what the bare slabs gain in DFT. Band edges are those of the unstrained bulk crystals in HSE06, plus any spin–orbit shift from r²SCAN in VASP, lined up by the atoms' potentials in each slab's middle, and followed to the interface along any field there.", "check_against_measurements": {"summary": "The barriers were compared with published measurements on 249 pairs, whatever face was measured and with a pair's two barriers related by its measured gap, and were 0.45 eV off for electrons and 0.53 for holes (root mean square), with the largest misses on wide gaps. Their differences between two substrates under one metal beat predicting none, though for electrons only narrowly without the gaps of over 5 eV, but those between two metals on one substrate didn't: they were 0.44 eV off against 0.38, though 70% of those measured at 0.2 eV or more had the right sign. The works were compared with those of 62 pairs, mostly from liquid drops on ceramics or glass and then raised by 28% (the median by which the solid metals' calculated surface energies exceed their liquids' measured surface tensions), and were 0.76 J/m² too high on average, most of all on nitrides, SiC and diamond, and their differences were worse than predicting none (1.04 against 0.54 J/m²). The dipole is unchecked. Where two metals' barriers were calculated to differ by 0.65 eV or more, the measured difference was typically a third of that, so a ranking of metals is the calculation's, and may not hold in real contacts. The 25 electron barriers that were calculated at 0.6 eV or less, with 1.5 eV or more for holes, were 0.5 eV too low on average. About a fifth of the library was added after this comparison: most of its magnets, ordered alloys and semimetals, every crystal of over 24 atoms, and those with Pr, Nd or a noble gas. Eleven electron barriers with those metals, seven of them Cr's, were then 0.77 eV off, or 0.43 without Cr on BN, which was 2.2 eV too low. Three more were stopped unfinished.", "properties": {"electron barrier": {"bar": "missed, with an error in a change of substrate of 0.63 eV, against a bar of 0.40 and 1.31 for predicting no change", "least_change_taken_as_resolved": "0.65 eV"}, "hole barrier": {"bar": "missed, with an error in a change of substrate of 0.80 eV, against a bar of 0.40 and 1.71 for predicting no change", "least_change_taken_as_resolved": "0.8 eV"}}, "failed": {"a barrier's change between two metals on one substrate": "an error of 0.44 eV, against a bar of 0.40 and 0.38 for predicting no change", "work of separation": "an error in a change of 1.04 J/m², against a bar of 0.45 and 0.54 for predicting no change"}}, "known_limit": "Against measurements of liquid metals on crystals with a gap, this method's works of separation did worse than predicting no change. They are those of ideal, clean faces, and can be many times the measured ones, above all on diamond, SiC and nitrides.", "warnings": ["Nothing tests how far the two crystals would react in time, or whether this interface could be grown. Other faces, endings or oxygen contents can give very different values."], "caution": "Some of these results are doubtful; see the notes after them.", "substrate": {"formula": "OsP2", "space_group": "Pnnm", "lattice_lengths_A": [5.088, 5.895, 2.931], "face": "(101)", "cells_in_the_ending": 1, "outer_planes_before_relaxing": "P₂, Os₂ at 0.4 Å, P₂ at 0.8 Å, P₂ at 2.5 Å", "on_the_relaxed_bare_face": "each element's outermost atom lies at a depth of 0.0 Å for P and 0.4 Å for Os", "hse06_gap_eV": 1.38, "r2scan_rvv10_gap_without_spin_orbit_coupling_eV": 0.92, "spin_orbit_coupling_included": true, "bare_ionisation_energy_eV": 5.61, "bare_electron_affinity_eV": 4.24}, "film": {"formula": "Ta2B", "space_group": "I4/mcm", "lattice_lengths_A": [5.768, 5.768, 4.861], "face": "(001)", "cells_in_the_ending": 1, "outer_planes_before_relaxing": "Ta₄, B₂ at 1.2 Å, Ta₄ at 2.4 Å", "on_the_relaxed_bare_face": "each element's outermost atom lies at a depth of 0.0 Å for Ta and 1.1 Å for B", "note": "The lattice lengths are the unstrained crystal's, and the bare levels the strained film's.", "bare_work_function_eV": 4.93}, "fit": "1 cell of Ta₂B(001) on 1 of OsP₂(101), with [100] along [10-1], in 34.6 Å² and 84 atoms; the film is strained by +2.2% and +1.8% in the plane and −1.5% along its normal", "values": {"electron_barrier_eV": 0.57, "hole_barrier_eV": 0.81, "work_of_separation_J_per_m2": 5.58, "shortest_distance_across_A": 2.57, "interface_dipole_eV": 0.12}, "standard_errors": {}, "definitions": {"electron_barrier_eV": "The substrate's conduction edge less the Fermi level.", "hole_barrier_eV": "The Fermi level less the substrate's valence edge.", "work_of_separation_J_per_m2": "The energy to part the interface into two relaxed slabs, with the film still strained.", "shortest_distance_across_A": "The shortest distance between an atom of the substrate and one of the film.", "interface_dipole_eV": "How far joining raises the film's levels against the substrate's, from where a common vacuum level puts them."}, "search": ["the learned potential PET-MAD, with D3's dispersion, relaxed 30 placings of 3 pairs of endings, and has a work of separation of 5.62 J/m² for this one", "OsP₂ ends, before relaxing and in one cell of its face, in P₂, Os₂ at 0.4 Å, P₂ at 0.8 Å, P₂ at 2.5 Å", "Ta₂B ends, before relaxing and in one cell of its face, in Ta₄, B₂ at 1.2 Å, Ta₄ at 2.4 Å"], "other_endings": ["in the same DFT with Ta₂B ending in B, Ta₄ at 1.2 Å, B₂ at 2.4 Å (the cut goes through a plane of B₂, and leaves it partly filled, with B), which ranks 1.02 J/m² behind: electron barrier 0.44 eV, hole barrier 0.94 eV, dipole +0.52 eV and work of separation 4.60 J/m², with a bare work function of 5.19 eV for Ta₂B and B–P nearest across (its joined cell's furthest atom, of B, moved 0.53 Å; less sure, for a field in a slab and states deep in a bare slab's gap)", "in the same DFT with Ta₂B ending in B₂, Ta₄ at 1.2 Å, B₂ at 2.4 Å, which ranks 1.38 J/m² behind: electron barrier 0.31 eV, hole barrier 1.07 eV, dipole +0.92 eV and work of separation 4.24 J/m², with a bare work function of 5.46 eV for Ta₂B and B–P nearest across (its joined cell's furthest atom, of B, moved 0.49 Å; less sure, for a field in a slab and states deep in a bare slab's gap)"], "bonding": "shortest distance across 2.57 Å (Ta–P, the film's atom first); contacts within 1.17 times their covalent radii and 0.7 Å of both atoms' shortest: Ta–P 34.7 per nm² at 2.57–3.07 Å, Ta–Os 23.1 per nm² at 3.01–3.09 Å", "structure": {"cell_A": [[5.872, 0.0, 0.0], [0.0, 5.895, 0.0], [0.0, 0.0, 46.08]], "symbols": "P P Os Os P P P P Os Os P P P P Os Os P P P P Os Os P P P P Os Os P P P P Os Os P P P P Os Os P P P P Os Os P P P P Os Os P P B B Ta Ta Ta Ta B B Ta Ta Ta Ta B B Ta Ta Ta Ta B B Ta Ta Ta Ta B B Ta Ta Ta Ta", "substrate_atoms": 54, "positions_from_the_learned_potential_A": [[5.15, 3.72, 6.65], [2.21, 5.13, 6.64], [0.06, 5.83, 7.05], [2.99, 3.02, 7.05], [0.79, 2.2, 7.16], [3.72, 0.76, 7.16], [3.65, 3.69, 9.08], [0.72, 5.15, 9.08], [4.37, 0.01, 9.5], [1.43, 2.94, 9.5], [5.1, 2.2, 9.89], [2.17, 0.75, 9.89], [2.19, 3.7, 11.59], [5.13, 5.15, 11.59], [2.91, 0.0, 12.0], [5.84, 2.95, 12.0], [3.62, 2.2, 12.42], [0.69, 0.75, 12.42], [0.73, 3.7, 14.13], [3.66, 5.15, 14.13], [1.44, 0.0, 14.54], [4.38, 2.95, 14.54], [2.16, 2.2, 14.96], [5.1, 0.75, 14.96], [5.14, 3.7, 16.67], [2.2, 5.15, 16.67], [5.85, 0.0, 17.08], [2.92, 2.95, 17.08], [0.7, 2.2, 17.5], [3.63, 0.75, 17.5], [3.67, 3.7, 19.21], [0.74, 5.15, 19.21], [4.39, 0.0, 19.62], [1.45, 2.95, 19.62], [5.11, 2.2, 20.04], [2.17, 0.75, 20.04], [2.21, 3.7, 21.75], [5.15, 5.15, 21.75], [2.93, 0.0, 22.16], [5.86, 2.95, 22.16], [3.64, 2.2, 22.58], [0.71, 0.75, 22.58], [0.74, 3.7, 24.27], [3.67, 5.14, 24.27], [1.46, 5.89, 24.68], [4.39, 2.95, 24.68], [2.19, 2.21, 25.05], [5.13, 0.73, 25.05], [5.1, 3.71, 26.93], [2.16, 5.12, 26.93], [5.84, 0.03, 27.2], [2.91, 2.91, 27.2], [0.73, 2.2, 27.42], [3.67, 0.74, 27.42], [2.92, 2.94, 39.44], [5.85, 5.89, 39.43], [0.98, 3.95, 38.82], [4.85, 1.95, 38.82], [1.92, 1.0, 38.82], [3.91, 4.89, 38.82], [5.85, 5.89, 37.62], [2.92, 2.95, 37.62], [3.9, 0.98, 36.42], [1.93, 4.91, 36.42], [4.87, 3.93, 36.42], [0.96, 1.96, 36.42], [2.91, 2.94, 35.2], [5.85, 5.89, 35.2], [0.96, 3.93, 34.02], [4.87, 1.97, 34.02], [1.94, 0.98, 34.02], [3.89, 4.91, 34.02], [5.85, 5.89, 32.75], [2.92, 2.95, 32.75], [3.88, 0.97, 31.64], [1.95, 4.92, 31.63], [4.88, 3.92, 31.63], [0.95, 1.97, 31.64], [2.91, 2.94, 30.54], [5.85, 0.0, 30.54], [1.03, 3.99, 29.26], [4.86, 1.96, 29.31], [1.93, 0.99, 29.31], [3.96, 4.85, 29.25]], "relaxed_positions_A": [[5.15, 3.72, 6.65], [2.21, 5.13, 6.64], [0.06, 5.83, 7.05], [2.99, 3.02, 7.05], [0.79, 2.2, 7.16], [3.72, 0.76, 7.16], [3.65, 3.69, 9.08], [0.72, 5.15, 9.08], [4.37, 0.01, 9.5], [1.43, 2.94, 9.5], [5.1, 2.2, 9.89], [2.17, 0.75, 9.89], [2.19, 3.7, 11.59], [5.13, 5.15, 11.59], [2.91, 0.0, 12.0], [5.84, 2.95, 12.0], [3.62, 2.2, 12.42], [0.69, 0.75, 12.42], [0.73, 3.7, 14.13], [3.66, 5.15, 14.13], [1.44, 0.0, 14.54], [4.38, 2.95, 14.54], [2.16, 2.2, 14.96], [5.1, 0.75, 14.96], [5.14, 3.7, 16.67], [2.2, 5.15, 16.67], [5.85, 0.0, 17.08], [2.92, 2.95, 17.08], [0.7, 2.2, 17.5], [3.63, 0.75, 17.5], [3.67, 3.7, 19.21], [0.74, 5.15, 19.21], [4.39, 0.0, 19.62], [1.45, 2.95, 19.62], [5.11, 2.2, 20.04], [2.17, 0.75, 20.04], [2.21, 3.7, 21.75], [5.15, 5.15, 21.75], [2.93, 0.0, 22.16], [5.86, 2.95, 22.16], [3.64, 2.2, 22.58], [0.71, 0.75, 22.58], [0.72, 3.7, 24.29], [3.66, 5.14, 24.29], [1.44, 5.89, 24.69], [4.38, 2.95, 24.69], [2.19, 2.21, 25.08], [5.12, 0.74, 25.08], [5.08, 3.73, 26.93], [2.15, 5.11, 26.93], [5.84, 0.03, 27.26], [2.91, 2.92, 27.26], [0.71, 2.22, 27.49], [3.64, 0.72, 27.49], [2.95, 2.94, 39.57], [5.88, 5.9, 39.57], [1.01, 3.95, 38.96], [4.89, 1.95, 38.95], [1.95, 1.0, 38.95], [3.95, 4.89, 38.96], [5.88, 5.89, 37.75], [2.95, 2.95, 37.76], [3.93, 0.98, 36.55], [1.97, 4.91, 36.55], [4.9, 3.93, 36.55], [0.99, 1.96, 36.55], [2.95, 2.95, 35.33], [5.88, 5.89, 35.33], [0.98, 3.92, 34.16], [4.91, 1.97, 34.15], [1.97, 0.98, 34.15], [3.92, 4.92, 34.16], [5.88, 5.89, 32.91], [2.95, 2.95, 32.91], [3.92, 0.98, 31.77], [1.97, 4.91, 31.76], [4.9, 3.93, 31.76], [0.98, 1.97, 31.77], [2.94, 2.95, 30.6], [5.88, -0.0, 30.6], [1.04, 3.98, 29.36], [4.89, 1.95, 29.42], [1.96, 1.0, 29.42], [3.98, 4.86, 29.36]], "largest_force_eV_per_A": 0.043}, "notes_on_the_results": {"warnings": ["The slab of OsP₂ carries a field, by which its levels are put 0.26 eV lower at the interface than in its middle. The values are less sure for that.", "Alone, the slab of OsP₂ has states deep in its gap, as a face that isn't fully reconstructed does. Its bare levels, the dipole and the work may therefore be far from a real surface's, and so may the line-up where the crystals hardly bond."]}, "run_times": ["structure search with the learned potential PET-MAD and D3 (84 atoms): 162 s on 16 vCPUs (AMD EPYC).", "r²SCAN+rVV10 potentials and edges of a bulk crystal in our DFT code (6 atoms): 11 s on 16 vCPUs (AMD EPYC).", "HSE06 band edges of a bulk crystal in our DFT code (6 atoms): 7 s on 16 vCPUs (AMD EPYC).", "r²SCAN+rVV10 relaxation of a slab in our DFT code, 7 runs (30 to 84 atoms): 41 to 358 s each on 16 vCPUs (AMD EPYC, Intel Xeon).", "r²SCAN+rVV10 single point of a slab in our DFT code, 7 runs (30 to 84 atoms): 37 to 216 s each on 16 vCPUs (Intel Xeon)."]}